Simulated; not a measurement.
{"series": "Ge as a solute at steps", "what_changes": "the surface and its step", "about": "These values are gathered from the members' own records, and the series may have further members that aren't given here. A pair of members is compared in the methods that have both. The methods disagree on it if two put it in opposite orders, each by more than any stated margin, and it's otherwise too close to tell if one is within that margin. Signs are counted likewise. A percentage is null where the mean size is within the margin. Agreement between methods doesn't show that they're right.", "quantities": [{"quantity": "the binding to the step, in eV", "methods_and_checks": [{"for": ["the A step (close-packed, with a square microfacet) on Cu(111)", "the B step (close-packed, with a triangular microfacet) on Cu(111)", "the step along [011] on Cu(100)"], "about": "Single points in VASP on PBEsol's structures, each stretched to the method's own bulk lattice, at 0 K and with no reconstruction. The k-mesh is about 1.4 times as dense each way as our usual one. The method missed our check of whether guests gather at steps: r²SCAN+rVV10 matched 27 of 29 observations on our usual k-mesh, but so does always guessing steps. The cell's size is the largest numerical error that we found. In PBEsol tests of guests on Cu, Mo and Ru, terraces about 1.5 times as wide moved the binding by 0.01 to 0.12 eV, which is 5 to 40% of those over 0.1 eV."}, {"for": ["the step along [1-11] on Mo(110)"], "about": "Single points in VASP on PBEsol's structures, each stretched to the method's own bulk lattice, at 0 K and with no reconstruction. The method missed our check of whether guests gather at steps: r²SCAN+rVV10 matched 27 of 29 observations on our usual k-mesh, but so does always guessing steps. The cell's size is the largest numerical error that we found. In PBEsol tests of guests on Cu, Mo and Ru, terraces about 1.5 times as wide moved the binding by 0.01 to 0.12 eV, which is 5 to 40% of those over 0.1 eV."}], "members": [{"member": "the A step (close-packed, with a square microfacet) on Cu(111)", "r²SCAN+rVV10": 0.11, "PBEsol": 0.1, "RPBE": 0.08}, {"member": "the B step (close-packed, with a triangular microfacet) on Cu(111)", "note": "The binding is unusually sensitive to the k-mesh.", "r²SCAN+rVV10": 0.14, "PBEsol": 0.13, "RPBE": 0.09}, {"member": "the step along [011] on Cu(100)", "r²SCAN+rVV10": 0.23, "PBEsol": 0.2, "RPBE": 0.19}, {"member": "the step along [1-11] on Mo(110)", "r²SCAN+rVV10": 0.36, "PBEsol": 0.31, "RPBE": 0.3}], "agreement": {"margin": 0.05, "all methods": {"on_each_member's_sign": {"agree": 4, "disagree": 0}, "on_each_pair's_order": {"agree": 5, "disagree": 0, "too_close_to_tell": 1}}, "PBEsol against r²SCAN+rVV10": {"on_each_member's_sign": {"agree": 4, "disagree": 0}, "on_each_pair's_order": {"agree": 5, "disagree": 0, "too_close_to_tell": 1}, "mean_difference": -0.025, "mean_absolute_difference_as_percent_of_the_mean_size": 11.9, "mean_absolute_difference_in_changes_between_members_as_percent_of_their_mean_size": 16.7}, "RPBE against r²SCAN+rVV10": {"on_each_member's_sign": {"agree": 4, "disagree": 0}, "on_each_pair's_order": {"agree": 5, "disagree": 0, "too_close_to_tell": 1}, "mean_difference": -0.045, "mean_absolute_difference_as_percent_of_the_mean_size": 21.4, "mean_absolute_difference_in_changes_between_members_as_percent_of_their_mean_size": 11.9}}}, {"quantity": "the energy in the edge, relative to that in the terrace, in eV", "methods_and_checks": [{"for": ["the A step (close-packed, with a square microfacet) on Cu(111)", "the B step (close-packed, with a triangular microfacet) on Cu(111)", "the step along [011] on Cu(100)"], "about": "Single points in VASP on PBEsol's structures, each stretched to the method's own bulk lattice, at 0 K and with no reconstruction. The k-mesh is about 1.4 times as dense each way as our usual one. The method missed our check of whether guests gather at steps: r²SCAN+rVV10 matched 27 of 29 observations on our usual k-mesh, but so does always guessing steps. The cell's size is the largest numerical error that we found. In PBEsol tests of guests on Cu, Mo and Ru, terraces about 1.5 times as wide moved the binding by 0.01 to 0.12 eV, which is 5 to 40% of those over 0.1 eV."}, {"for": ["the step along [1-11] on Mo(110)"], "about": "Single points in VASP on PBEsol's structures, each stretched to the method's own bulk lattice, at 0 K and with no reconstruction. The method missed our check of whether guests gather at steps: r²SCAN+rVV10 matched 27 of 29 observations on our usual k-mesh, but so does always guessing steps. The cell's size is the largest numerical error that we found. In PBEsol tests of guests on Cu, Mo and Ru, terraces about 1.5 times as wide moved the binding by 0.01 to 0.12 eV, which is 5 to 40% of those over 0.1 eV."}], "members": [{"member": "the A step (close-packed, with a square microfacet) on Cu(111)", "r²SCAN+rVV10": -0.11, "PBEsol": -0.1, "RPBE": -0.08}, {"member": "the B step (close-packed, with a triangular microfacet) on Cu(111)", "note": "The binding is unusually sensitive to the k-mesh.", "r²SCAN+rVV10": -0.14, "PBEsol": -0.13, "RPBE": -0.09}, {"member": "the step along [011] on Cu(100)", "r²SCAN+rVV10": -0.23, "PBEsol": -0.2, "RPBE": -0.19}, {"member": "the step along [1-11] on Mo(110)", "r²SCAN+rVV10": -0.36, "PBEsol": -0.31, "RPBE": -0.3}], "agreement": {"margin": 0.05, "all methods": {"on_each_member's_sign": {"agree": 4, "disagree": 0}, "on_each_pair's_order": {"agree": 5, "disagree": 0, "too_close_to_tell": 1}}, "PBEsol against r²SCAN+rVV10": {"on_each_member's_sign": {"agree": 4, "disagree": 0}, "on_each_pair's_order": {"agree": 5, "disagree": 0, "too_close_to_tell": 1}, "mean_difference": 0.025, "mean_absolute_difference_as_percent_of_the_mean_size": 11.9, "mean_absolute_difference_in_changes_between_members_as_percent_of_their_mean_size": 16.7}, "RPBE against r²SCAN+rVV10": {"on_each_member's_sign": {"agree": 4, "disagree": 0}, "on_each_pair's_order": {"agree": 5, "disagree": 0, "too_close_to_tell": 1}, "mean_difference": 0.045, "mean_absolute_difference_as_percent_of_the_mean_size": 21.4, "mean_absolute_difference_in_changes_between_members_as_percent_of_their_mean_size": 11.9}}}, {"quantity": "the energy in the foot, relative to that in the terrace, in eV", "methods_and_checks": [{"for": ["the A step (close-packed, with a square microfacet) on Cu(111)", "the B step (close-packed, with a triangular microfacet) on Cu(111)", "the step along [011] on Cu(100)"], "about": "Single points in VASP on PBEsol's structures, each stretched to the method's own bulk lattice, at 0 K and with no reconstruction. The k-mesh is about 1.4 times as dense each way as our usual one. The method missed our check of whether guests gather at steps: r²SCAN+rVV10 matched 27 of 29 observations on our usual k-mesh, but so does always guessing steps. The cell's size is the largest numerical error that we found. In PBEsol tests of guests on Cu, Mo and Ru, terraces about 1.5 times as wide moved the binding by 0.01 to 0.12 eV, which is 5 to 40% of those over 0.1 eV."}, {"for": ["the step along [1-11] on Mo(110)"], "about": "Single points in VASP on PBEsol's structures, each stretched to the method's own bulk lattice, at 0 K and with no reconstruction. The method missed our check of whether guests gather at steps: r²SCAN+rVV10 matched 27 of 29 observations on our usual k-mesh, but so does always guessing steps. The cell's size is the largest numerical error that we found. In PBEsol tests of guests on Cu, Mo and Ru, terraces about 1.5 times as wide moved the binding by 0.01 to 0.12 eV, which is 5 to 40% of those over 0.1 eV."}], "members": [{"member": "the A step (close-packed, with a square microfacet) on Cu(111)", "r²SCAN+rVV10": 0.3, "PBEsol": 0.26, "RPBE": 0.24}, {"member": "the B step (close-packed, with a triangular microfacet) on Cu(111)", "note": "The binding is unusually sensitive to the k-mesh.", "r²SCAN+rVV10": 0.49, "PBEsol": 0.44, "RPBE": 0.38}, {"member": "the step along [011] on Cu(100)", "r²SCAN+rVV10": 0.2, "PBEsol": 0.17, "RPBE": 0.14}, {"member": "the step along [1-11] on Mo(110)", "r²SCAN+rVV10": 1.07, "PBEsol": 1.01, "RPBE": 0.99}], "agreement": {"margin": 0.05, "all methods": {"on_each_member's_sign": {"agree": 4, "disagree": 0}, "on_each_pair's_order": {"agree": 6, "disagree": 0}}, "PBEsol against r²SCAN+rVV10": {"on_each_member's_sign": {"agree": 4, "disagree": 0}, "on_each_pair's_order": {"agree": 6, "disagree": 0}, "mean_difference": -0.045, "mean_absolute_difference_as_percent_of_the_mean_size": 8.7, "mean_absolute_difference_in_changes_between_members_as_percent_of_their_mean_size": 3.6}, "RPBE against r²SCAN+rVV10": {"on_each_member's_sign": {"agree": 4, "disagree": 0}, "on_each_pair's_order": {"agree": 6, "disagree": 0}, "mean_difference": -0.0775, "mean_absolute_difference_as_percent_of_the_mean_size": 15.0, "mean_absolute_difference_in_changes_between_members_as_percent_of_their_mean_size": 6.1}}}, {"quantity": "the energy added against the step, relative to that in the terrace, in eV", "methods_and_checks": [{"for": ["the A step (close-packed, with a square microfacet) on Cu(111)", "the B step (close-packed, with a triangular microfacet) on Cu(111)", "the step along [011] on Cu(100)"], "about": "Single points in VASP on PBEsol's structures, each stretched to the method's own bulk lattice, at 0 K and with no reconstruction. The k-mesh is about 1.4 times as dense each way as our usual one. The method missed our check of whether guests gather at steps: r²SCAN+rVV10 matched 27 of 29 observations on our usual k-mesh, but so does always guessing steps. The cell's size is the largest numerical error that we found. In PBEsol tests of guests on Cu, Mo and Ru, terraces about 1.5 times as wide moved the binding by 0.01 to 0.12 eV, which is 5 to 40% of those over 0.1 eV."}, {"for": ["the step along [1-11] on Mo(110)"], "about": "Single points in VASP on PBEsol's structures, each stretched to the method's own bulk lattice, at 0 K and with no reconstruction. The method missed our check of whether guests gather at steps: r²SCAN+rVV10 matched 27 of 29 observations on our usual k-mesh, but so does always guessing steps. The cell's size is the largest numerical error that we found. In PBEsol tests of guests on Cu, Mo and Ru, terraces about 1.5 times as wide moved the binding by 0.01 to 0.12 eV, which is 5 to 40% of those over 0.1 eV."}], "members": [{"member": "the A step (close-packed, with a square microfacet) on Cu(111)", "r²SCAN+rVV10": 0.18, "PBEsol": 0.18, "RPBE": 0.15}, {"member": "the B step (close-packed, with a triangular microfacet) on Cu(111)", "note": "The binding is unusually sensitive to the k-mesh.", "r²SCAN+rVV10": 0.21, "PBEsol": 0.21, "RPBE": 0.2}, {"member": "the step along [011] on Cu(100)", "r²SCAN+rVV10": 0.06, "PBEsol": 0.08, "RPBE": 0.02}, {"member": "the step along [1-11] on Mo(110)", "r²SCAN+rVV10": -0.07, "PBEsol": -0.05, "RPBE": -0.08}], "agreement": {"margin": 0.05, "all methods": {"on_each_member's_sign": {"agree": 2, "disagree": 0, "too_close_to_tell": 2}, "on_each_pair's_order": {"agree": 5, "disagree": 0, "too_close_to_tell": 1}}, "PBEsol against r²SCAN+rVV10": {"on_each_member's_sign": {"agree": 3, "disagree": 0, "too_close_to_tell": 1}, "on_each_pair's_order": {"agree": 5, "disagree": 0, "too_close_to_tell": 1}, "mean_difference": 0.01, "mean_absolute_difference_as_percent_of_the_mean_size": 7.7, "mean_absolute_difference_in_changes_between_members_as_percent_of_their_mean_size": 8.3}, "RPBE against r²SCAN+rVV10": {"on_each_member's_sign": {"agree": 3, "disagree": 0, "too_close_to_tell": 1}, "on_each_pair's_order": {"agree": 5, "disagree": 0, "too_close_to_tell": 1}, "mean_difference": -0.0225, "mean_absolute_difference_as_percent_of_the_mean_size": 17.3, "mean_absolute_difference_in_changes_between_members_as_percent_of_their_mean_size": 11.5}}}, {"quantity": "the energy added on the terrace, relative to that in the terrace, in eV", "methods_and_checks": [{"for": ["the A step (close-packed, with a square microfacet) on Cu(111)", "the B step (close-packed, with a triangular microfacet) on Cu(111)", "the step along [011] on Cu(100)"], "about": "Single points in VASP on PBEsol's structures, each stretched to the method's own bulk lattice, at 0 K and with no reconstruction. The k-mesh is about 1.4 times as dense each way as our usual one. The method missed our check of whether guests gather at steps: r²SCAN+rVV10 matched 27 of 29 observations on our usual k-mesh, but so does always guessing steps. The cell's size is the largest numerical error that we found. In PBEsol tests of guests on Cu, Mo and Ru, terraces about 1.5 times as wide moved the binding by 0.01 to 0.12 eV, which is 5 to 40% of those over 0.1 eV."}, {"for": ["the step along [1-11] on Mo(110)"], "about": "Single points in VASP on PBEsol's structures, each stretched to the method's own bulk lattice, at 0 K and with no reconstruction. The method missed our check of whether guests gather at steps: r²SCAN+rVV10 matched 27 of 29 observations on our usual k-mesh, but so does always guessing steps. The cell's size is the largest numerical error that we found. In PBEsol tests of guests on Cu, Mo and Ru, terraces about 1.5 times as wide moved the binding by 0.01 to 0.12 eV, which is 5 to 40% of those over 0.1 eV."}], "members": [{"member": "the A step (close-packed, with a square microfacet) on Cu(111)", "r²SCAN+rVV10": 1.02, "PBEsol": 1.02, "RPBE": 0.81}, {"member": "the B step (close-packed, with a triangular microfacet) on Cu(111)", "note": "The binding is unusually sensitive to the k-mesh.", "r²SCAN+rVV10": 1.03, "PBEsol": 1.04, "RPBE": 0.86}, {"member": "the step along [011] on Cu(100)", "r²SCAN+rVV10": 0.39, "PBEsol": 0.42, "RPBE": 0.28}, {"member": "the step along [1-11] on Mo(110)", "r²SCAN+rVV10": 0.66, "PBEsol": 0.69, "RPBE": 0.53}], "agreement": {"margin": 0.05, "all methods": {"on_each_member's_sign": {"agree": 4, "disagree": 0}, "on_each_pair's_order": {"agree": 5, "disagree": 0, "too_close_to_tell": 1}}, "PBEsol against r²SCAN+rVV10": {"on_each_member's_sign": {"agree": 4, "disagree": 0}, "on_each_pair's_order": {"agree": 5, "disagree": 0, "too_close_to_tell": 1}, "mean_difference": 0.0175, "mean_absolute_difference_as_percent_of_the_mean_size": 2.3, "mean_absolute_difference_in_changes_between_members_as_percent_of_their_mean_size": 4.8}, "RPBE against r²SCAN+rVV10": {"on_each_member's_sign": {"agree": 4, "disagree": 0}, "on_each_pair's_order": {"agree": 5, "disagree": 0, "too_close_to_tell": 1}, "mean_difference": -0.155, "mean_absolute_difference_as_percent_of_the_mean_size": 20.0, "mean_absolute_difference_in_changes_between_members_as_percent_of_their_mean_size": 14.9}}}]}